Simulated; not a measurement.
{"formula": "GdAt3", "space_group": "R-3", "property": "effective masses", "method": {"name": "r²SCAN+rVV10 without spin–orbit coupling or phonons, as the bare bands' conductivity masses, averaged over each edge's carriers at 300 K", "program": "The DFT code and BoltzTraP2 26.3.1", "known_error": "We have no test on magnets or on bands as narrow as its electrons', whose masses depend strongly on the functional, and whose real carriers often hop as small polarons."}, "notes": ["A carrier's mass is the harmonic mean over directions.", "The distance to the next band is the least at one k-point, among the states within 0.1 eV of the edge.", "The moments are held in their order, which a real crystal may have lost at 300 K. Another order, even of nearly the same energy, can halve or double a heavy mass.", "Values are capped at 50 mₑ. A heavier mass is only rough, and the interpolation's noise can make it far too light.", "Coordinates of k are in the reciprocal axes of the conventional cell.", "The remaining notes are on the crystal's structure and ground state.", "Nearly all the compounds of At from which the hull is built are copies of like elements' compounds, so a missing competing phase is likelier than usual.", "Spin–orbit coupling, left out unless a result names it, is strong in At. In our r²SCAN tests it raised four astatides' formation energies by 0.2 eV per At atom, lowered KAtF₄'s by as much, and narrowed the astatides' gaps by up to 0.9 eV.", "The gap in r²SCAN+rVV10 is typically 20 to 30% too narrow, by our tests.", "With spin–orbit coupling a gap in r²SCAN+rVV10 is usually too narrow, so it needn't be nearer the real one than the gap without.", "r²SCAN+rVV10 can choose the wrong magnetic order, or give one to a crystal that really has none."], "caution": "Some of these results are doubtful; see the notes after them.", "structure": {"cell": {"a": 7.692, "c": 21.4}, "sites": [["Gd", "6c", 0, 0, 0.1663], ["At", "18f", 0.0009, 0.3373, 0.4141]], "relaxed_in": "r²SCAN+rVV10", "starting_structure": "a guess, made by putting other elements into another crystal's structure, with its cell estimated from like compounds, by learned potentials and a fit to DFT's volumes"}, "values": {"electron_mass_mₑ": "over 50", "electron_masses_by_direction_mₑ": {"in the ab plane": "over 50", "along c": "over 50"}, "electron_density_of_states_mass_mₑ": 45, "effective_density_of_conduction_states_at_300_K_per_cm3": 7.7e+21, "conduction_bottom_at": "zone-boundary point k = (0, 0.5, 1)", "distance_to_the_next_conduction_band_of_its_spin_eV": 0.01, "hole_mass_mₑ": 0.94, "hole_masses_by_direction_mₑ": {"in the ab plane": 1.9, "along c": 0.47}, "hole_density_of_states_mass_mₑ": 1.3, "effective_density_of_valence_states_at_300_K_per_cm3": 3.6e+19, "valence_top_at": "Γ", "distance_to_the_next_valence_band_of_its_spin_eV": 0.0}, "ground_state": {"method": "r²SCAN+rVV10", "program": "dft", "energy_above_hull_meV_per_atom": 0, "magnetic_order": "antiferromagnetic"}, "notes_on_the_results": {"notes": ["Spin–orbit coupling, which is left out, takes much of r²SCAN+rVV10's gap, so the real masses may be far from these, and even several times lighter.", "Electrons, whose edge lies at the zone-boundary point k = (0, 0.5, 1): 280 mₑ in the ab plane and 2500 along c, with a harmonic mean of 390. Their density-of-states mass, with all bands and valleys, is 45.4 mₑ. At the edge's own wavevector, the next band of its spin lies 0.04 eV higher. Among the states within 0.1 eV of the edge, that vertical distance falls to about 0.01 eV.", "HSE06 puts the conduction bottom at zone-boundary point k = (0.5, 0, 0.5), so the electrons' masses may differ from these.", "The conduction bottom is probably gadolinium's empty 4f level, as it chiefly was in 161 of the 162 similar crystals with such heavy electrons whose edges we analysed. The electrons' masses then depend strongly on where that level falls, and in one repeat a second code's was nearly three times as heavy."]}, "run_times": {"this_property": ["r²SCAN+rVV10 single point with band energies, 6 runs (8 atoms, 100 k-points, spin-polarised): from 56 s (bands at 35 k-points) to 5.1 min (bands at 320 k-points) on 16 vCPUs, summing to 18 min.", "BoltzTraP2, band interpolation and Boltzmann transport (8 atoms, 24 bands, 367 irreducible k-points): 30 s on 4 vCPUs (AMD EPYC).", "Together these used 5.0 vCPU-hours."]}}